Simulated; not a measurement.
{"material": "I4mm BaSrTi₂O₆(100) [perovskite (110)] on Pbam Bi₂Al₄O₉(010)", "family": "junctions of semiconductors and insulators", "design": {"substrate": "Bi2Al4O9", "film": "BaSrTi2O6", "fit": 1}, "method": "One abrupt interface between two stoichiometric slabs in vacuum, at 0 K, with the film strained to the substrate. The bulk runs that line the slabs up are on that build too, but HSE06's edges are from an earlier one, and keep the places that they have there against the middle of r²SCAN+rVV10's gap. Indices are on the axes of each space group's standard setting. Each crystal was relaxed beforehand in r²SCAN+rVV10 in VASP. The learned potential PET-MAD ranked its faces and endings, and with D3 chose the arrangement, and but for magnetic metals and some other magnets set the film's thinning and inner displacements and each slab's far face, which DFT at first holds as they are. On earlier builds of our DFT code (PAW, 480 eV, dipole correction), r²SCAN+rVV10 first relaxed up to 6 Å on each side of the interface, and the same atoms of each slab alone, for up to three pairs of endings. The reported pair is the one that then had the highest work of separation less the cost of its two cuts, which is the potential's less what the bare slabs gain in DFT. Our DFT code's own optimiser moved every atom of the film, in the joined cell and alone, and the substrate's outer layers in the joined cell. The bare substrate stayed as it was. Band edges are those of the unstrained bulk crystals in HSE06, plus any spin–orbit shift, lined up by the atoms' potentials in each slab's middle, and followed to the interface along any field there. The spin–orbit shifts of Bi₂Al₄O₉ are HSE06's own, on that build. They're how far the whole zone's edges move, against the mean potential, when the coupling is turned on. The spin–orbit shifts of BaSrTi₂O₆ are from r²SCAN in VASP.", "check_against_measurements": {"summary": "The valence offsets were compared with published measurements on 103 pairs, whatever face was measured, and the conduction offsets on 40, many of them derived from measured gaps. They were 0.91 and 0.93 eV off (root mean square). Half of the valence offsets were within 0.38 eV, but 19 missed by over 1 eV, and the worst by 3.9 eV. Sorted afterwards, those with a face that is said to be made neutral by a partly filled plane, or with a warning of a field, did no better than predicting no change, and those with a gap of over 6 eV were about 1.2 eV off. The work and the dipole are unchecked. About a fifth of the library was added after this comparison: most of its magnets, ordered alloys and semimetals, every crystal of over 24 atoms, and those with Pr, Nd or a noble gas.", "properties": {"valence offset": {"bar": "missed, with a mean error in a change of 0.92 eV, against a bar of 0.35 and 1.76 for predicting no change", "least_change_taken_as_resolved": "0.95 eV"}, "conduction offset": {"bar": "missed, with a mean error in a change of 0.70 eV, against a bar of 0.35 and 1.42 for predicting no change", "least_change_taken_as_resolved": "0.95 eV"}}}, "known_limit": "Our DFT code often warns that a k-mesh, which is shifted off Γ, lacks the crystal's symmetry. For 107 bulk crystals with that warning, the HSE06 gaps were within 0.1 eV of VASP's. Its effect on the slabs is untested.", "warnings": ["Only those faces of Bi₂Al₄O₉ that have small cells were tried, so it may have one of lower energy.", "BaSrTi₂O₆ is a small ordered cell, which stands for a crystal whose mixed atoms are usually disordered. Its gap and band edges may differ from a random one's by a few tenths of an eV.", "Nothing tests how far the two crystals would react in time, or whether this interface could be grown. Other faces, endings or oxygen contents can give very different values."], "caution": "Some of these results are doubtful; see the notes after them.", "substrate": {"formula": "Bi2Al4O9", "space_group": "Pbam", "lattice_lengths_A": [7.695, 8.102, 5.677], "face": "(010)", "cells_in_the_ending": 1, "outer_planes_before_relaxing": "Bi, O₂ at 0.3 Å, Al at 1.4 Å, O₂ at 2.1 Å", "on_the_relaxed_bare_face": "each element's outermost atom lies at a depth of 0.0 Å for Bi, 0.3 Å for O and 1.5 Å for Al", "hse06_gap_eV": 3.81, "r2scan_rvv10_gap_without_spin_orbit_coupling_eV": 3.17, "spin_orbit_coupling_included": true, "bare_ionisation_energy_eV": 6.42, "bare_electron_affinity_eV": 2.6}, "film": {"formula": "BaSrTi2O6", "space_group": "I4mm", "lattice_lengths_A": [5.577, 5.577, 7.928], "face": "(100)", "cells_in_the_ending": 1, "outer_planes_before_relaxing": "O₂, BaSrTi₂O₂ at 1.4 Å, O₄ at 2.8 Å (the cut goes through a plane of O₄, and leaves it partly filled, with O₂)", "on_the_relaxed_bare_face": "each element's outermost atom lies at a depth of 0.0 Å for O, 0.9 Å for Ba, 1.2 Å for Ti and 1.2 Å for Sr", "note": "The lattice lengths are the unstrained crystal's, and the bare levels the strained film's.", "hse06_gap_eV": 3.31, "r2scan_rvv10_gap_without_spin_orbit_coupling_eV": 2.23, "spin_orbit_coupling_included": true, "bare_ionisation_energy_eV": 7.02, "bare_electron_affinity_eV": 3.71}, "fit": "1 cell of BaSrTi₂O₆(100) on 1 of Bi₂Al₄O₉(010), with [010] along [001], in 43.7 Å² and 145 atoms; the film is strained by +1.8% and −2.9% in the plane, and started at +1.4% along its normal", "values": {"valence_offset_eV": -0.96, "conduction_offset_eV": -1.46, "work_of_separation_J_per_m2": 0.43, "shortest_distance_across_A": 2.44, "interface_dipole_eV": -0.35, "alignment": "staggered (type II), with the lower conduction edge in BaSrTi₂O₆ and the higher valence edge in Bi₂Al₄O₉"}, "standard_errors": {}, "definitions": {"valence_offset_eV": "The film's valence edge less the substrate's.", "conduction_offset_eV": "The film's conduction edge less the substrate's.", "work_of_separation_J_per_m2": "The energy to part the interface into two relaxed slabs, with the film still strained.", "shortest_distance_across_A": "The shortest distance between an atom of the substrate and one of the film.", "interface_dipole_eV": "How far joining raises the film's levels against the substrate's, from where a common vacuum level puts them."}, "search": ["the learned potential PET-MAD, with D3's dispersion, relaxed 32 placings, and has a work of separation of 0.51 J/m² for this one", "Bi₂Al₄O₉ ends, before relaxing and in one cell of its face, in Bi, O₂ at 0.3 Å, Al at 1.4 Å, O₂ at 2.1 Å", "BaSrTi₂O₆ ends, before relaxing and in one cell of its face, in O₂, BaSrTi₂O₂ at 1.4 Å, O₄ at 2.8 Å (the cut goes through a plane of O₄, and leaves it partly filled, with O₂)", "BaSrTi₂O₆'s indices are on its ordered cell's axes, and its (100) is the (110) face of its parent perovskite"], "other_endings": [], "bonding": "shortest distance across 2.44 Å (O–Bi, the film's atom first); contacts within 1.17 times their covalent radii and 0.7 Å of both atoms' shortest: O–Bi 2.3 per nm² at 2.44 Å", "structure": {"cell_A": [[5.677, 0.0, 0.0], [0.0, 7.695, 0.0], [0.0, 0.0, 56.0]], "symbols": "Bi O O Al O O Al Al O O O Al Bi O O O O Bi Al O O Al Al O O O Al Bi O O O O Bi Al O O Al Al O O O Al Bi O O O O Bi Al O O Al Al O O O Al Bi O O O O Bi Al O O Al Al O O O Al O O Bi O O Ba Sr Ti Ti O O O O O O Ba Sr Ti Ti O O O O O O Ba Sr Ti Ti O O O O O O Ba Sr Ti Ti O O O O O O Ba Sr Ti Ti O O O O O O Ba Sr Ti Ti O O O O O O Ba Sr Ti Ti O O O O", "substrate_atoms": 75, "positions_from_the_learned_potential_A": [[5.57, 1.95, 6.97], [1.67, 2.85, 7.22], [4.44, 3.17, 8.14], [2.82, 2.62, 8.5], [2.89, 0.83, 8.79], [0.07, 0.73, 8.73], [4.26, 7.64, 9.66], [1.49, 7.62, 9.66], [2.35, 3.44, 9.97], [0.03, 6.53, 10.12], [2.86, 6.43, 10.03], [2.77, 4.88, 10.87], [0.13, 2.69, 10.86], [1.45, 0.92, 11.21], [4.27, 0.93, 11.2], [4.23, 4.78, 11.9], [1.39, 4.86, 11.99], [5.62, 6.42, 12.26], [2.87, 1.15, 12.29], [2.83, 2.78, 12.91], [0.0, 2.75, 13.05], [1.48, 3.85, 13.6], [4.2, 3.85, 13.6], [2.84, 0.0, 13.6], [0.0, 4.95, 14.15], [2.84, 4.91, 14.31], [2.84, 6.55, 14.91], [0.0, 1.28, 14.94], [1.42, 2.87, 15.27], [4.26, 2.87, 15.27], [4.26, 6.72, 15.98], [1.42, 6.72, 15.98], [0.0, 5.13, 16.31], [2.84, 2.7, 16.34], [2.84, 1.06, 16.95], [0.0, 1.1, 17.1], [4.2, 0.0, 17.65], [1.48, 0.0, 17.65], [2.84, 3.85, 17.65], [0.0, 6.59, 18.21], [2.84, 6.64, 18.36], [2.84, 4.99, 18.96], [0.0, 2.56, 18.99], [1.42, 0.97, 19.32], [4.26, 0.97, 19.32], [4.26, 4.82, 20.03], [1.42, 4.82, 20.03], [0.0, 6.41, 20.36], [2.84, 1.14, 20.39], [2.84, 2.79, 21.0], [0.0, 2.75, 21.15], [1.48, 3.85, 21.7], [4.2, 3.85, 21.7], [2.84, 0.0, 21.7], [0.02, 4.94, 22.27], [2.84, 4.9, 22.38], [2.87, 6.53, 23.0], [5.62, 1.29, 23.08], [1.41, 2.82, 23.31], [4.22, 2.92, 23.42], [4.27, 6.76, 24.07], [1.47, 6.77, 24.06], [0.13, 5.03, 24.52], [2.76, 2.8, 24.46], [2.89, 1.23, 25.27], [0.04, 1.16, 25.22], [4.29, 0.0, 25.62], [1.52, 0.03, 25.62], [2.29, 4.2, 25.43], [0.13, 6.78, 26.38], [2.91, 6.82, 26.51], [2.84, 5.04, 26.86], [4.5, 4.51, 27.07], [1.79, 4.82, 28.29], [5.6, 5.73, 28.34], [4.54, 0.02, 49.03], [2.08, 4.14, 49.03], [3.31, 2.08, 48.09], [3.3, 5.93, 47.81], [0.78, 4.02, 47.87], [0.16, 0.14, 47.87], [0.47, 2.08, 48.0], [0.47, 5.93, 47.85], [1.82, 3.94, 46.37], [4.6, 4.0, 46.57], [4.78, 0.22, 46.37], [2.01, 0.16, 46.58], [0.47, 5.93, 45.08], [0.48, 2.07, 45.09], [3.25, 0.17, 45.13], [3.39, 3.98, 45.13], [3.3, 5.93, 45.07], [3.29, 2.08, 45.07], [4.74, 0.17, 43.66], [1.85, 0.17, 43.65], [1.85, 4.0, 43.65], [4.73, 4.0, 43.66], [3.32, 2.07, 42.31], [3.33, 5.91, 42.34], [0.49, 3.98, 42.37], [0.49, 0.13, 42.37], [0.45, 2.09, 42.2], [0.44, 5.94, 42.24], [1.9, 4.02, 40.84], [4.68, 4.02, 40.82], [4.69, 0.15, 40.82], [1.9, 0.15, 40.83], [0.48, 5.91, 39.48], [0.49, 2.06, 39.51], [3.33, 0.13, 39.54], [3.33, 3.98, 39.54], [3.29, 5.94, 39.37], [3.28, 2.09, 39.42], [4.74, 0.17, 38.01], [1.85, 0.17, 37.99], [1.85, 4.0, 37.99], [4.73, 4.0, 38.0], [3.32, 2.07, 36.66], [3.33, 5.91, 36.69], [0.49, 3.98, 36.72], [0.49, 0.13, 36.72], [0.45, 2.09, 36.54], [0.44, 5.94, 36.59], [1.82, 4.01, 35.17], [4.61, 4.06, 35.26], [4.71, 0.16, 35.15], [1.89, 0.13, 35.28], [0.46, 5.94, 33.89], [0.5, 2.05, 33.93], [3.38, 0.17, 33.8], [3.27, 3.98, 33.9], [3.26, 5.92, 33.72], [3.25, 2.09, 33.87], [4.51, 0.19, 32.25], [1.75, 0.27, 32.59], [2.01, 3.95, 32.2], [4.81, 3.89, 32.6], [3.28, 2.14, 30.63], [3.2, 5.89, 31.06], [0.27, 3.97, 31.22], [0.71, 0.17, 31.13], [0.41, 2.07, 30.91], [0.49, 5.94, 31.16], [4.72, 4.19, 29.89], [1.97, 0.05, 29.9]], "relaxed_positions_A": [[5.57, 1.95, 6.97], [1.67, 2.85, 7.22], [4.44, 3.17, 8.14], [2.82, 2.62, 8.5], [2.89, 0.83, 8.79], [0.07, 0.73, 8.73], [4.26, 7.64, 9.66], [1.49, 7.62, 9.66], [2.35, 3.44, 9.97], [0.03, 6.53, 10.12], [2.86, 6.43, 10.03], [2.77, 4.88, 10.87], [0.13, 2.69, 10.86], [1.45, 0.92, 11.21], [4.27, 0.93, 11.2], [4.23, 4.78, 11.9], [1.39, 4.86, 11.99], [5.62, 6.42, 12.26], [2.87, 1.15, 12.29], [2.83, 2.78, 12.91], [0.0, 2.75, 13.05], [1.48, 3.85, 13.6], [4.2, 3.85, 13.6], [2.84, 0.0, 13.6], [0.0, 4.95, 14.15], [2.84, 4.91, 14.31], [2.84, 6.55, 14.91], [0.0, 1.28, 14.94], [1.42, 2.87, 15.27], [4.26, 2.87, 15.27], [4.26, 6.72, 15.98], [1.42, 6.72, 15.98], [0.0, 5.13, 16.31], [2.84, 2.7, 16.34], [2.84, 1.06, 16.95], [0.0, 1.1, 17.1], [4.2, 0.0, 17.65], [1.48, 0.0, 17.65], [2.84, 3.85, 17.65], [0.0, 6.59, 18.21], [2.84, 6.64, 18.36], [2.84, 4.99, 18.96], [0.0, 2.56, 18.99], [1.42, 0.97, 19.32], [4.26, 0.97, 19.32], [4.26, 4.82, 20.03], [1.42, 4.82, 20.03], [0.0, 6.41, 20.36], [2.84, 1.14, 20.39], [2.84, 2.79, 21.0], [0.0, 2.75, 21.15], [1.48, 3.85, 21.7], [4.2, 3.85, 21.7], [2.84, 0.0, 21.7], [0.02, 4.94, 22.29], [2.84, 4.9, 22.4], [2.87, 6.54, 23.0], [5.62, 1.3, 23.07], [1.4, 2.83, 23.33], [4.22, 2.92, 23.43], [4.27, 6.75, 24.08], [1.47, 6.77, 24.08], [0.12, 5.02, 24.47], [2.76, 2.81, 24.46], [2.88, 1.24, 25.29], [0.04, 1.16, 25.22], [4.29, 0.02, 25.62], [1.51, 0.05, 25.63], [2.3, 4.2, 25.44], [0.13, 6.82, 26.44], [2.92, 6.84, 26.53], [2.84, 5.06, 26.87], [4.49, 4.51, 27.11], [1.79, 4.85, 28.31], [5.59, 5.76, 28.32], [4.51, -0.06, 48.96], [2.05, 4.06, 48.94], [3.27, 1.99, 48.02], [3.27, 5.85, 47.76], [0.74, 3.93, 47.8], [0.13, 0.06, 47.8], [0.43, 2.0, 47.96], [0.42, 5.84, 47.8], [1.74, 3.85, 46.28], [4.53, 3.91, 46.57], [4.78, 0.15, 46.3], [2.0, 0.07, 46.57], [0.43, 5.85, 45.02], [0.43, 1.98, 45.01], [3.17, 0.09, 45.05], [3.39, 3.9, 45.07], [3.27, 5.84, 45.07], [3.25, 2.0, 45.03], [4.65, 0.05, 43.58], [1.81, 0.08, 43.71], [1.86, 3.95, 43.55], [4.71, 3.9, 43.71], [3.27, 1.99, 42.23], [3.28, 5.86, 42.24], [0.52, 3.92, 42.25], [0.38, 0.07, 42.2], [0.41, 2.0, 42.23], [0.38, 5.84, 42.22], [1.78, 3.91, 40.79], [4.6, 3.93, 40.84], [4.69, 0.09, 40.8], [1.85, 0.05, 40.89], [0.43, 5.85, 39.43], [0.46, 1.99, 39.43], [3.28, 0.07, 39.4], [3.31, 3.92, 39.46], [3.23, 5.84, 39.42], [3.21, 2.0, 39.43], [4.6, 0.07, 38.01], [1.77, 0.1, 38.07], [1.83, 3.93, 37.96], [4.69, 3.9, 38.06], [3.27, 1.99, 36.61], [3.3, 5.84, 36.6], [0.4, 3.92, 36.66], [0.51, 0.06, 36.6], [0.4, 2.0, 36.6], [0.38, 5.85, 36.65], [1.8, 3.91, 35.13], [4.63, 3.96, 35.28], [4.72, 0.07, 35.12], [1.85, 0.03, 35.32], [0.44, 5.84, 33.86], [0.45, 2.01, 33.89], [3.39, 0.1, 33.71], [3.21, 3.9, 33.82], [3.24, 5.84, 33.73], [3.28, 1.99, 33.86], [4.49, 0.08, 32.2], [1.73, 0.2, 32.61], [2.04, 3.84, 32.24], [4.81, 3.82, 32.59], [3.28, 2.06, 30.56], [3.17, 5.79, 30.99], [0.25, 3.9, 31.18], [0.71, 0.09, 31.11], [0.41, 1.99, 30.93], [0.54, 5.83, 31.18], [4.7, 4.13, 29.89], [1.99, -0.03, 29.91]], "largest_force_eV_per_A": 0.025}, "notes_on_the_results": {"warnings": ["BaSrTi₂O₆'s bare levels, and so the dipole, are those of its partly filled plane, and may be far from a real surface's. So may the line-up, where the crystals hardly bond.", "The film is thin, and has vacuum above it, so one under an electrode could keep more polarisation. Where the cell is wide enough, it may have lost its field by splitting into columns that are polarised in opposite directions, in a pattern that depends on the cell and can differ between the joined cell and the film alone. The comparison with measurements had nearly rigid films, and doesn't test a freed one.", "The comparison with measurements had no search of the whole zone, and took every spin–orbit shift from r²SCAN, so it doesn't test how the edges of Bi₂Al₄O₉ are found here."]}, "run_times": ["structure search with the learned potential PET-MAD and D3 (145 atoms): 760 s on 16 vCPUs (AMD EPYC).", "r²SCAN+rVV10 potentials and edges of a bulk crystal in our DFT code, 2 runs (10 to 30 atoms): 7 to 10 s each on 16 vCPUs (AMD EPYC).", "HSE06 band edges of a bulk crystal in our DFT code (30 atoms): 16 s on 60 vCPUs (AMD EPYC).", "HSE06 band edges of a bulk crystal in our DFT code (10 atoms): 11 s on 16 vCPUs (AMD EPYC).", "r²SCAN+rVV10 relaxation of a slab in our DFT code, 3 runs (70 to 145 atoms): 46 to 431 s each on 16 vCPUs (AMD EPYC).", "r²SCAN+rVV10 single point of a slab in our DFT code, 3 runs (70 to 145 atoms): 44 to 267 s each on 16 vCPUs (AMD EPYC, Intel Xeon).", "r²SCAN+rVV10 single point of a slab in our DFT code, 2 runs (145 atoms): 352 to 911 s each on 16 vCPUs (Intel Xeon).", "r²SCAN+rVV10 single point of a slab in our DFT code, 3 runs (70 to 75 atoms): 83 to 240 s each on 8 vCPUs (Intel Xeon).", "potentials and band edges of a bulk crystal in our DFT code, in r²SCAN+rVV10, 2 runs (10 to 30 atoms): 8 to 9 s each on 16 vCPUs (AMD EPYC).", "r²SCAN+rVV10 relaxation of a slab in our DFT code, by its own optimiser, 2 runs (70 to 145 atoms): 70 to 224 s each on 32 vCPUs (AMD EPYC, Intel Xeon).", "HSE06 band edges of Bi₂Al₄O₉, at listed points and over the zone, in our DFT code (30 atoms): 19 s on 16 vCPUs (AMD EPYC).", "HSE06 band edges of Bi₂Al₄O₉ over the zone, without and with spin–orbit coupling, each started from r²SCAN, in our DFT code (30 atoms): 317 s on 16 vCPUs (Intel Xeon).", "HSE06 band edges of BaSrTi₂O₆, at listed points and over the zone, in our DFT code (10 atoms): 16 s on 16 vCPUs (AMD EPYC)."]}